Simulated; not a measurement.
{"material": "P6₃/mmc WS₂(0001) on Pnma GeS(100)", "family": "junctions of semiconductors and insulators", "design": {"substrate": "GeS", "film": "WS2", "fit": 1}, "method": "One abrupt interface between two stoichiometric slabs in vacuum, at 0 K, with the film strained to the substrate. Each crystal was relaxed beforehand in r²SCAN+rVV10 in VASP. The learned potential PET-MAD ranked its faces and endings, and with D3 chose the arrangement, and but for a ferromagnet set the film's thinning and inner displacements and each slab's far face, which DFT holds as they are. r²SCAN+rVV10 in our DFT code (PAW, 480 eV, dipole correction) relaxed up to 6 Å on each side of the interface, and the same atoms of each slab alone, for up to three pairs of endings. The values are those of the pair with the highest work of separation less what its two cuts cost in the potential. Band edges are those of the unstrained bulk crystals in HSE06, plus any spin–orbit shift from r²SCAN in VASP, lined up by the atoms' potentials in each slab's middle, and followed to the interface along any field there.", "check_against_measurements": {"summary": "The valence offsets were compared with published measurements on 103 pairs, whatever face was measured, and the conduction offsets on 40, many of them derived from measured gaps. They were 0.91 and 0.93 eV off (root mean square). Half of the valence offsets were within 0.38 eV, but 19 missed by over 1 eV, and the worst by 3.9 eV. Sorted afterwards, those with a face that is said to be made neutral by a partly filled plane, or with a warning of a field, did no better than predicting no change, and those with a gap of over 6 eV were about 1.2 eV off. The work and the dipole are unchecked. About a fifth of the library was added after this comparison: most of its magnets, ordered alloys and semimetals, every crystal of over 24 atoms, and those with Pr, Nd or a noble gas.", "properties": {"valence offset": {"bar": "missed, with a mean error in a change of 0.92 eV, against a bar of 0.35 and 1.76 for predicting no change", "least_change_taken_as_resolved": "0.95 eV"}, "conduction offset": {"bar": "missed, with a mean error in a change of 0.70 eV, against a bar of 0.35 and 1.42 for predicting no change", "least_change_taken_as_resolved": "0.95 eV"}}}, "warnings": ["Nothing tests whether the two crystals would react, or whether this interface could be grown. Other faces, endings or oxygen contents can give very different values."], "caution": "Some of these results are doubtful; see the notes after them.", "substrate": {"formula": "GeS", "space_group": "Pnma", "lattice_lengths_A": [10.519, 3.602, 4.409], "face": "(100)", "cells_in_the_ending": 1, "outer_planes_before_relaxing": "GeS, GeS at 2.5 Å", "hse06_gap_eV": 1.69, "spin_orbit_coupling_included": true, "bare_ionisation_energy_eV": 5.16, "bare_electron_affinity_eV": 3.47}, "film": {"formula": "WS2", "space_group": "P6_3/mmc", "lattice_lengths_A": [3.167, 3.167, 12.419], "face": "(0001)", "cells_in_the_ending": 1, "outer_planes_before_relaxing": "S, W at 1.6 Å", "hse06_gap_eV": 1.5, "spin_orbit_coupling_included": true, "bare_ionisation_energy_eV": 5.49, "bare_electron_affinity_eV": 3.99}, "fit": "9 cells of WS₂(0001) on 5 of GeS(100), with [5-4-10] along [02-1], in 79.4 Å² and 208 atoms; the film is strained by +2.3% and −0.7% in the plane and +0.1% along its normal", "values": {"valence_offset_eV": -0.3, "conduction_offset_eV": -0.48, "work_of_separation_J_per_m2": 0.39, "shortest_distance_across_A": 3.31, "interface_dipole_eV": 0.04, "alignment": "staggered (type II), with the lower conduction edge in WS₂ and the higher valence edge in GeS"}, "standard_errors": {}, "definitions": {"valence_offset_eV": "The film's valence edge less the substrate's.", "conduction_offset_eV": "The film's conduction edge less the substrate's.", "work_of_separation_J_per_m2": "The energy to part the interface into two relaxed slabs, with the film still strained.", "shortest_distance_across_A": "The shortest distance between an atom of the substrate and one of the film.", "interface_dipole_eV": "How far joining raises the film's levels against the substrate's, from where a common vacuum level puts them."}, "search": ["the learned potential PET-MAD, with D3's dispersion, relaxed 32 placings, and has a work of separation of 0.39 J/m² for this one", "GeS ends, before relaxing and in one cell of its face, in GeS, GeS at 2.5 Å", "WS₂ ends, before relaxing and in one cell of its face, in S, W at 1.6 Å"], "other_endings": [], "bonding": "shortest distance across 3.31 Å (S–Ge, the film's atom first); contacts within 1.17 times their covalent radii and 0.7 Å of both atoms' shortest: none", "structure": {"cell_A": [[-7.204, 4.409, 0.0], [-3.602, -8.819, 0.0], [0.0, 0.0, 64.0]], "symbols": "Ge S S Ge Ge S S Ge Ge S S Ge Ge S S Ge Ge S S Ge Ge S S Ge Ge S S Ge Ge S S Ge Ge S S Ge Ge S S Ge Ge S S Ge Ge S S Ge Ge S S Ge Ge S S Ge Ge S S Ge Ge S S Ge Ge S S Ge Ge S S Ge Ge S S Ge Ge S S Ge Ge S S Ge Ge S S Ge Ge S S Ge Ge S S Ge Ge S S Ge S W S S W S S W S S W S S W S S W S S W S S W S S W S S W S S W S S W S S W S S W S S W S S W S S W S S W S S W S S W S S W S S W S S W S S W S S W S S W S S W S S W S S W S S W S S W S S W S S W S S W S S W S S W S", "substrate_atoms": 100, "positions_from_the_learned_potential_A": [[-4.5, -1.76, 7.72], [-6.3, -0.16, 8.03], [-4.5, -2.35, 10.06], [-6.3, -3.95, 10.36], [-4.5, -0.58, 13.09], [-6.3, -2.17, 13.38], [-4.5, -4.38, 15.45], [-6.3, -2.78, 15.75], [-4.5, -1.63, 18.35], [-6.3, -0.03, 18.64], [-4.5, -2.24, 20.71], [-6.3, -3.83, 21.01], [-4.5, -0.58, 23.61], [-6.3, -2.17, 23.9], [-4.5, -4.38, 25.97], [-6.3, -2.78, 26.27], [-4.5, -1.72, 28.98], [-6.3, -0.11, 29.24], [-4.5, -2.3, 31.33], [-6.29, -3.91, 31.64], [-4.5, 2.65, 7.72], [-9.9, -4.57, 8.03], [-4.5, 2.06, 10.06], [-6.3, 0.46, 10.36], [-8.1, -4.99, 13.09], [-6.3, 2.24, 13.38], [-4.5, 0.03, 15.45], [-6.3, 1.63, 15.75], [-8.1, -6.03, 18.35], [-9.91, -4.44, 18.64], [-4.5, 2.17, 20.71], [-6.3, 0.58, 21.01], [-8.1, -4.99, 23.61], [-6.3, 2.24, 23.9], [-4.5, 0.03, 25.97], [-6.3, 1.63, 26.27], [-4.5, 2.68, 29.01], [-9.9, -4.53, 29.25], [-4.5, 2.08, 31.34], [-6.31, 0.47, 31.61], [-0.9, -1.76, 7.72], [-2.7, -0.16, 8.03], [-8.1, 2.06, 10.06], [-2.7, -3.95, 10.36], [-0.9, -0.58, 13.09], [-2.7, -2.17, 13.38], [-8.1, 0.03, 15.45], [-2.7, -2.78, 15.75], [-0.9, -1.63, 18.35], [-2.7, -0.03, 18.64], [-8.1, 2.17, 20.71], [-2.7, -3.83, 21.01], [-0.9, -0.58, 23.61], [-2.7, -2.17, 23.9], [-8.1, 0.03, 25.97], [-2.7, -2.78, 26.27], [-0.9, -1.72, 28.98], [-2.7, -0.12, 29.23], [-8.1, 2.1, 31.33], [-2.7, -3.92, 31.63], [-4.5, -6.17, 7.72], [-6.3, -4.57, 8.03], [-4.5, -6.76, 10.06], [-2.7, 0.46, 10.36], [-4.5, -4.99, 13.09], [-6.3, -6.58, 13.38], [-0.9, 0.03, 15.45], [-2.7, 1.63, 15.75], [-4.5, -6.03, 18.35], [-6.3, -4.44, 18.64], [-4.5, -6.64, 20.71], [-2.7, 0.58, 21.01], [-4.5, -4.99, 23.61], [-6.3, -6.58, 23.9], [-0.9, 0.03, 25.97], [-2.7, 1.63, 26.27], [-4.5, -6.14, 29.01], [-6.3, -4.54, 29.28], [-4.49, -6.74, 31.34], [-2.7, 0.46, 31.61], [-8.11, -1.76, 7.72], [-2.7, -4.57, 8.03], [-8.1, -2.35, 10.06], [-9.9, -3.95, 10.36], [-8.1, -0.58, 13.09], [-2.7, -6.58, 13.38], [-8.1, -4.38, 15.45], [-9.91, -2.78, 15.75], [-8.1, -1.63, 18.35], [-2.7, -4.44, 18.64], [-8.1, -2.24, 20.71], [-9.91, -3.83, 21.01], [-8.1, -0.58, 23.61], [-2.7, -6.58, 23.9], [-8.1, -4.38, 25.97], [-9.91, -2.78, 26.27], [-8.1, -1.72, 28.99], [-2.7, -4.53, 29.26], [-8.1, -2.31, 31.33], [-9.89, -3.93, 31.63], [-1.6, -0.63, 56.28], [-1.33, -2.43, 54.72], [-1.6, -0.63, 53.17], [-1.33, -2.42, 50.11], [-1.6, -0.61, 48.56], [-1.33, -2.42, 47.0], [-1.59, -0.62, 43.89], [-1.33, -2.42, 42.34], [-1.59, -0.62, 40.78], [-7.07, 3.15, 37.79], [-3.73, -8.27, 36.23], [-7.06, 3.15, 34.68], [-4.0, -6.51, 56.28], [-3.73, -8.31, 54.72], [-4.0, -6.51, 53.17], [-3.73, -8.3, 50.11], [-4.0, -6.49, 48.56], [-3.73, -8.3, 47.0], [-3.99, -6.5, 43.89], [-3.73, -8.3, 42.34], [-4.0, -6.5, 40.78], [-9.47, -2.72, 37.78], [-2.53, -5.33, 36.23], [-9.47, -2.73, 34.67], [-9.2, -4.55, 56.28], [-5.33, 2.47, 54.72], [-9.2, -4.55, 53.17], [-5.33, 2.48, 50.11], [-9.2, -4.53, 48.56], [-5.33, 2.48, 47.0], [-9.2, -4.54, 43.89], [-5.33, 2.48, 42.34], [-9.2, -4.54, 40.78], [-7.47, -5.17, 37.79], [-7.73, -3.37, 36.23], [-7.47, -5.18, 34.68], [-3.6, 1.82, 56.28], [-3.33, 0.02, 54.72], [-3.6, 1.82, 53.17], [-3.33, 0.03, 50.11], [-3.6, 1.84, 48.56], [-3.33, 0.03, 47.0], [-3.59, 1.83, 43.89], [-3.33, 0.03, 42.34], [-3.6, 1.83, 40.78], [-5.46, -7.62, 37.78], [-5.73, -5.82, 36.23], [-5.46, -7.62, 34.68], [-2.8, -3.57, 56.28], [-2.53, -5.37, 54.72], [-2.8, -3.57, 53.17], [-2.53, -5.36, 50.11], [-2.8, -3.55, 48.56], [-2.53, -5.36, 47.0], [-2.79, -3.56, 43.89], [-2.53, -5.36, 42.34], [-2.79, -3.56, 40.78], [-8.27, 0.21, 37.78], [-1.33, -2.39, 36.23], [-8.26, 0.21, 34.67], [-8.0, -1.61, 56.28], [-7.74, -3.41, 54.72], [-8.0, -1.61, 53.17], [-7.74, -3.4, 50.11], [-8.0, -1.59, 48.56], [-7.73, -3.4, 47.0], [-8.0, -1.6, 43.89], [-7.73, -3.4, 42.34], [-8.0, -1.6, 40.78], [-6.26, -2.24, 37.78], [-6.53, -0.43, 36.23], [-6.26, -2.24, 34.67], [-6.0, -4.06, 56.28], [-5.73, -5.86, 54.72], [-6.0, -4.06, 53.17], [-5.73, -5.85, 50.11], [-6.0, -4.04, 48.56], [-5.73, -5.85, 47.0], [-6.0, -4.05, 43.89], [-5.73, -5.85, 42.34], [-6.0, -4.05, 40.78], [-4.26, -4.68, 37.78], [-4.53, -2.88, 36.23], [-4.27, -4.68, 34.67], [-6.8, 1.33, 56.28], [-6.54, -0.47, 54.72], [-6.8, 1.33, 53.17], [-6.53, -0.46, 50.11], [-6.8, 1.35, 48.56], [-6.53, -0.46, 47.0], [-6.8, 1.34, 43.89], [-6.53, -0.46, 42.34], [-6.8, 1.34, 40.78], [-5.06, 0.7, 37.79], [-5.33, 2.51, 36.24], [-5.06, 0.7, 34.68], [-4.8, -1.12, 56.28], [-4.53, -2.92, 54.72], [-4.8, -1.12, 53.17], [-4.53, -2.91, 50.11], [-4.8, -1.1, 48.56], [-4.53, -2.91, 47.0], [-4.8, -1.11, 43.89], [-4.53, -2.91, 42.34], [-4.8, -1.11, 40.78], [-3.06, -1.75, 37.79], [-3.33, 0.05, 36.23], [-3.06, -1.75, 34.67]], "relaxed_positions_A": [[-4.5, -1.76, 7.72], [-6.3, -0.16, 8.03], [-4.5, -2.35, 10.06], [-6.3, -3.95, 10.36], [-4.5, -0.58, 13.09], [-6.3, -2.17, 13.38], [-4.5, -4.38, 15.45], [-6.3, -2.78, 15.75], [-4.5, -1.63, 18.35], [-6.3, -0.03, 18.64], [-4.5, -2.24, 20.71], [-6.3, -3.83, 21.01], [-4.5, -0.58, 23.61], [-6.3, -2.17, 23.9], [-4.5, -4.38, 25.97], [-6.3, -2.78, 26.27], [-4.5, -1.69, 28.93], [-6.31, -0.09, 29.21], [-4.5, -2.29, 31.29], [-6.29, -3.9, 31.57], [-4.5, 2.65, 7.72], [-9.9, -4.57, 8.03], [-4.5, 2.06, 10.06], [-6.3, 0.46, 10.36], [-8.1, -4.99, 13.09], [-6.3, 2.24, 13.38], [-4.5, 0.03, 15.45], [-6.3, 1.63, 15.75], [-8.1, -6.03, 18.35], [-9.91, -4.44, 18.64], [-4.5, 2.17, 20.71], [-6.3, 0.58, 21.01], [-8.1, -4.99, 23.61], [-6.3, 2.24, 23.9], [-4.5, 0.03, 25.97], [-6.3, 1.63, 26.27], [-4.5, 2.71, 28.95], [-9.91, -4.51, 29.22], [-4.51, 2.1, 31.31], [-6.32, 0.49, 31.55], [-0.9, -1.76, 7.72], [-2.7, -0.16, 8.03], [-8.1, 2.06, 10.06], [-2.7, -3.95, 10.36], [-0.9, -0.58, 13.09], [-2.7, -2.17, 13.38], [-8.1, 0.03, 15.45], [-2.7, -2.78, 15.75], [-0.9, -1.63, 18.35], [-2.7, -0.03, 18.64], [-8.1, 2.17, 20.71], [-2.7, -3.83, 21.01], [-0.9, -0.58, 23.61], [-2.7, -2.17, 23.9], [-8.1, 0.03, 25.97], [-2.7, -2.78, 26.27], [-0.9, -1.69, 28.94], [-2.7, -0.09, 29.21], [-8.11, 2.11, 31.3], [-2.7, -3.9, 31.56], [-4.5, -6.17, 7.72], [-6.3, -4.57, 8.03], [-4.5, -6.76, 10.06], [-2.7, 0.46, 10.36], [-4.5, -4.99, 13.09], [-6.3, -6.58, 13.38], [-0.9, 0.03, 15.45], [-2.7, 1.63, 15.75], [-4.5, -6.03, 18.35], [-6.3, -4.44, 18.64], [-4.5, -6.64, 20.71], [-2.7, 0.58, 21.01], [-4.5, -4.99, 23.61], [-6.3, -6.58, 23.9], [-0.9, 0.03, 25.97], [-2.7, 1.63, 26.27], [-4.5, -6.12, 28.95], [-6.3, -4.51, 29.23], [-4.5, -6.72, 31.31], [-2.7, 0.48, 31.55], [-8.11, -1.76, 7.72], [-2.7, -4.57, 8.03], [-8.1, -2.35, 10.06], [-9.9, -3.95, 10.36], [-8.1, -0.58, 13.09], [-2.7, -6.58, 13.38], [-8.1, -4.38, 15.45], [-9.91, -2.78, 15.75], [-8.1, -1.63, 18.35], [-2.7, -4.44, 18.64], [-8.1, -2.24, 20.71], [-9.91, -3.83, 21.01], [-8.1, -0.58, 23.61], [-2.7, -6.58, 23.9], [-8.1, -4.38, 25.97], [-9.91, -2.78, 26.27], [-8.11, -1.7, 28.94], [-2.71, -4.51, 29.22], [-8.1, -2.3, 31.3], [-9.89, -3.91, 31.56], [-1.59, -0.67, 56.44], [-1.32, -2.47, 54.89], [-1.59, -0.67, 53.33], [-1.32, -2.45, 50.28], [-1.59, -0.65, 48.72], [-1.32, -2.45, 47.17], [-1.59, -0.66, 44.06], [-1.32, -2.46, 42.5], [-1.59, -0.65, 40.95], [-7.06, 3.16, 37.77], [-3.72, -8.26, 36.22], [-7.06, 3.16, 34.66], [-3.99, -6.55, 56.44], [-3.73, -8.35, 54.89], [-3.99, -6.54, 53.33], [-3.73, -8.33, 50.28], [-3.99, -6.53, 48.72], [-3.73, -8.33, 47.17], [-3.99, -6.53, 44.06], [-3.72, -8.34, 42.5], [-3.99, -6.53, 40.95], [-9.46, -2.72, 37.77], [-2.53, -5.32, 36.21], [-9.47, -2.72, 34.66], [-9.2, -4.59, 56.44], [-5.33, 2.43, 54.89], [-9.2, -4.59, 53.33], [-5.33, 2.45, 50.28], [-9.19, -4.57, 48.72], [-5.33, 2.45, 47.17], [-9.19, -4.57, 44.06], [-5.32, 2.44, 42.5], [-9.19, -4.57, 40.95], [-7.46, -5.17, 37.77], [-7.73, -3.36, 36.21], [-7.47, -5.17, 34.66], [-3.59, 1.78, 56.44], [-3.33, -0.02, 54.89], [-3.59, 1.78, 53.33], [-3.33, -0.0, 50.28], [-3.59, 1.8, 48.72], [-3.32, -0.0, 47.17], [-3.59, 1.79, 44.06], [-3.32, -0.01, 42.5], [-3.59, 1.79, 40.95], [-5.46, -7.62, 37.77], [-5.73, -5.81, 36.22], [-5.46, -7.62, 34.67], [-2.79, -3.61, 56.44], [-2.53, -5.41, 54.89], [-2.79, -3.61, 53.33], [-2.52, -5.39, 50.28], [-2.79, -3.59, 48.72], [-2.52, -5.39, 47.17], [-2.79, -3.6, 44.06], [-2.52, -5.4, 42.5], [-2.79, -3.59, 40.95], [-8.26, 0.22, 37.77], [-1.32, -2.39, 36.22], [-8.26, 0.22, 34.66], [-8.0, -1.65, 56.44], [-7.73, -3.45, 54.89], [-8.0, -1.65, 53.33], [-7.73, -3.43, 50.28], [-7.99, -1.63, 48.72], [-7.73, -3.43, 47.17], [-7.99, -1.64, 44.06], [-7.72, -3.44, 42.5], [-7.99, -1.63, 40.95], [-6.26, -2.23, 37.76], [-6.52, -0.43, 36.22], [-6.26, -2.23, 34.65], [-5.99, -4.1, 56.44], [-5.73, -5.9, 54.89], [-5.99, -4.1, 53.33], [-5.73, -5.88, 50.28], [-5.99, -4.08, 48.72], [-5.73, -5.88, 47.17], [-5.99, -4.08, 44.06], [-5.72, -5.89, 42.5], [-5.99, -4.08, 40.95], [-4.26, -4.68, 37.77], [-4.52, -2.87, 36.21], [-4.26, -4.68, 34.66], [-6.8, 1.29, 56.44], [-6.53, -0.51, 54.89], [-6.79, 1.29, 53.33], [-6.53, -0.49, 50.28], [-6.79, 1.31, 48.72], [-6.53, -0.49, 47.17], [-6.79, 1.3, 44.06], [-6.52, -0.5, 42.5], [-6.79, 1.3, 40.95], [-5.06, 0.71, 37.77], [-5.33, 2.51, 36.22], [-5.05, 0.71, 34.67], [-4.79, -1.16, 56.44], [-4.53, -2.96, 54.89], [-4.79, -1.16, 53.33], [-4.53, -2.94, 50.28], [-4.79, -1.14, 48.72], [-4.53, -2.94, 47.17], [-4.79, -1.15, 44.06], [-4.52, -2.95, 42.5], [-4.79, -1.14, 40.95], [-3.06, -1.75, 37.77], [-3.32, 0.06, 36.22], [-3.05, -1.74, 34.65]], "largest_force_eV_per_A": 0.014}, "notes_on_the_results": {"warnings": ["The interface has rearranged, moving an atom of S in WS₂ by 1.9 Å. The work includes that, and another search could end elsewhere."]}, "run_times": ["structure search with the learned potential PET-MAD and D3 (208 atoms): 311 s on 16 vCPUs (AMD EPYC).", "r²SCAN+rVV10 potentials and edges of a bulk crystal in our DFT code, 2 runs (6 to 8 atoms): 6 to 7 s each on 16 vCPUs (AMD EPYC, Intel Xeon).", "HSE06 band edges of a bulk crystal in our DFT code, 2 runs (6 to 8 atoms): 6 to 10 s each on 16 vCPUs (AMD EPYC).", "r²SCAN+rVV10 relaxation of a slab in our DFT code, 3 runs (100 to 208 atoms): 49 to 470 s each on 16 vCPUs (AMD EPYC, Intel Xeon).", "r²SCAN+rVV10 single point of a slab in our DFT code, 3 runs (100 to 208 atoms): 43 to 222 s each on 16 vCPUs (AMD EPYC, Intel Xeon)."]}